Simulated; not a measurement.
{"formula": "Sr3AgPtO6", "space_group": "R-3c", "property": "altermagnetism and spin splitting", "method": {"name": "r²SCAN", "program": "dft", "known_error": "Its classing of a given order agreed with a second analysis for all 137 antiferromagnets in our tests, so it is as sure as the calculated order and structure."}, "notes": ["These values belong to the calculated collinear order, which may well not be the real one, and another order would have others.", "The values leave out spin–orbit coupling.", "The remaining notes are on the crystal's structure and ground state.", "Without a U, r²SCAN can turn an insulating oxide or halide with moments into a metal.", "r²SCAN can give a metal moments that are too large, or that the real one lacks, and can choose the wrong order."], "caution": "The crystal's structure or ground state is in some doubt; see the notes after the results.", "values": {"is_altermagnet": false, "largest_spin_moment_within_a_sphere_μB": 0.17}, "structure": {"cell": {"a": 9.561, "c": 11.875}, "sites": [["Ag", "6a", 0, 0, 0.25], ["Sr", "18e", 0.3589, 0, 0.25], ["Pt", "6b", 0, 0, 0], ["O", "36f", 0.0213, 0.1794, 0.3998]], "relaxed_in": "r²SCAN", "starting_structure": "a guess, made by putting other elements into another crystal's structure, and relaxing or resizing it with learned potentials"}, "ground_state": {"method": "r²SCAN", "program": "dft", "energy_above_hull_meV_per_atom": 0, "magnetic_order": "antiferromagnetic", "kind_of_order_is_decided_in_this_method": false}, "notes_on_the_results": {"notes": ["In the calculated order, spins are parallel out to 2.97 Å, and opposed in 2/3 of the Ag–Pt pairs at 5.61 Å and in 2/3 of the Ag–Ag pairs at 5.86 Å. The real crystal's pattern can be another.", "It isn't an altermagnet, since a translation takes one spin's atoms to the other's, which makes the two spins' bands the same at every k-point. None of the orders that were searched is one.", "The remaining notes are on the crystal's structure and ground state.", "The magnetic order is undecided, since the lowest states are too close to rank with confidence.", "The ground state's Fermi level lies about 0.3 eV below a gap of about 2.5 eV, with 4 holes between them for every 44 atoms.", "Spin–orbit coupling takes the ground state's density of states at the Fermi level from 0.34 to 0.44 per eV per atom.", "The moments vanish in a run with spin–orbit coupling, so the magnetic order that is given may exist only without it."]}}